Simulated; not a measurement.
{"material": "Pa-3 CoS₂(100) on Pnma Sb₂S₃(100)", "family": "metals on semiconductors and insulators", "design": {"substrate": "Sb2S3", "film": "CoS2", "fit": 1}, "method": "One abrupt interface between two stoichiometric slabs in vacuum, at 0 K, with the film strained to the substrate. Indices are on the axes of each space group's standard setting. Each crystal was relaxed beforehand in r²SCAN+rVV10 in VASP. The learned potential PET-MAD ranked its faces and endings, and with D3 chose the arrangement, and but for magnetic metals and some other magnets set the film's thinning and inner displacements and each slab's far face, which DFT holds as they are. r²SCAN+rVV10 in our DFT code (PAW, 480 eV, dipole correction) relaxed up to 6 Å on each side of the interface, and the same atoms of each slab alone, for up to three pairs of endings. The values are those of the pair with the highest work of separation less the cost of its two cuts, which is the potential's less what the bare slabs gain in DFT. Band edges are those of the unstrained bulk crystals in HSE06, plus any spin–orbit shift from r²SCAN in VASP, lined up by the atoms' potentials in each slab's middle, and followed to the interface along any field there.", "check_against_measurements": {"summary": "The barriers were compared with published measurements on 249 pairs, whatever face was measured and with a pair's two barriers related by its measured gap, and were 0.45 eV off for electrons and 0.53 for holes (root mean square), with the largest misses on wide gaps. Their differences between two substrates under one metal beat predicting none, though for electrons only narrowly without the gaps of over 5 eV, but those between two metals on one substrate didn't: they were 0.44 eV off against 0.38, though 70% of those measured at 0.2 eV or more had the right sign. The works were compared with those of 62 pairs, mostly from liquid drops on ceramics or glass and then raised by 28% (the median by which the solid metals' calculated surface energies exceed their liquids' measured surface tensions), and were 0.76 J/m² too high on average, most of all on nitrides, SiC and diamond, and their differences were worse than predicting none (1.04 against 0.54 J/m²). The dipole is unchecked. Where two metals' barriers were calculated to differ by 0.65 eV or more, the measured difference was typically a third of that, so a ranking of metals is the calculation's, and may not hold in real contacts. The 25 electron barriers that were calculated at 0.6 eV or less, with 1.5 eV or more for holes, were 0.5 eV too low on average. About a fifth of the library was added after this comparison: most of its magnets, ordered alloys and semimetals, every crystal of over 24 atoms, and those with Pr, Nd or a noble gas. Eleven electron barriers with those metals, seven of them Cr's, were then 0.77 eV off, or 0.43 without Cr on BN, which was 2.2 eV too low. Three more were stopped unfinished.", "properties": {"electron barrier": {"bar": "missed, with an error in a change of substrate of 0.63 eV, against a bar of 0.40 and 1.31 for predicting no change", "least_change_taken_as_resolved": "0.65 eV"}, "hole barrier": {"bar": "missed, with an error in a change of substrate of 0.80 eV, against a bar of 0.40 and 1.71 for predicting no change", "least_change_taken_as_resolved": "0.8 eV"}}, "failed": {"a barrier's change between two metals on one substrate": "an error of 0.44 eV, against a bar of 0.40 and 0.38 for predicting no change", "work of separation": "an error in a change of 1.04 J/m², against a bar of 0.45 and 0.54 for predicting no change"}}, "known_limit": "Against measurements of liquid metals on crystals with a gap, this method's works of separation did worse than predicting no change. They are those of ideal, clean faces, and can be many times the measured ones, above all on diamond, SiC and nitrides.", "warnings": ["r²SCAN often makes a magnetic metal's moments too large, as it may CoS₂'s.", "Nothing tests how far the two crystals would react in time, or whether this interface could be grown. Other faces, endings or oxygen contents can give very different values."], "substrate": {"formula": "Sb2S3", "space_group": "Pnma", "lattice_lengths_A": [11.443, 3.839, 11.22], "face": "(100)", "cells_in_the_ending": 1, "outer_planes_before_relaxing": "S, SbS at 0.8 Å, SbS at 1.9 Å, SbS at 2.8 Å", "on_the_relaxed_bare_face": "each element's outermost atom lies at a depth of 0.0 Å for S and 0.7 Å for Sb", "hse06_gap_eV": 1.78, "r2scan_rvv10_gap_without_spin_orbit_coupling_eV": 1.47, "spin_orbit_coupling_included": true, "bare_ionisation_energy_eV": 5.78, "bare_electron_affinity_eV": 4.0}, "film": {"formula": "CoS2", "space_group": "Pa-3", "lattice_lengths_A": [5.504, 5.504, 5.504], "face": "(100)", "cells_in_the_ending": 1, "outer_planes_before_relaxing": "S₂, Co₂ at 0.6 Å, S₂ at 1.2 Å, S₂ at 2.8 Å", "on_the_relaxed_bare_face": "each element's outermost atom lies at a depth of 0.0 Å for S and 0.7 Å for Co", "note": "The lattice lengths are the unstrained crystal's, and the bare levels the strained film's.", "bare_work_function_eV": 4.5}, "fit": "3 cells of CoS₂(100) on 2 of Sb₂S₃(100), with [011] along [010], in 86.1 Å² and 170 atoms; the film is strained by −1.4% and −3.9% in the plane and +2.9% along its normal", "values": {"electron_barrier_eV": 0.49, "hole_barrier_eV": 1.29, "work_of_separation_J_per_m2": 0.29, "shortest_distance_across_A": 3.17, "interface_dipole_eV": 0.01}, "standard_errors": {}, "definitions": {"electron_barrier_eV": "The substrate's conduction edge less the Fermi level.", "hole_barrier_eV": "The Fermi level less the substrate's valence edge.", "work_of_separation_J_per_m2": "The energy to part the interface into two relaxed slabs, with the film still strained.", "shortest_distance_across_A": "The shortest distance between an atom of the substrate and one of the film.", "interface_dipole_eV": "How far joining raises the film's levels against the substrate's, from where a common vacuum level puts them."}, "search": ["the learned potential PET-MAD, with D3's dispersion, relaxed 32 placings, and has a work of separation of 0.30 J/m² for this one", "Sb₂S₃ ends, before relaxing and in one cell of its face, in S, SbS at 0.8 Å, SbS at 1.9 Å, SbS at 2.8 Å", "CoS₂ ends, before relaxing and in one cell of its face, in S₂, Co₂ at 0.6 Å, S₂ at 1.2 Å, S₂ at 2.8 Å", "the potential has no spin, and was given Ni in place of Co", "in the search, magnetic CoS₂ kept its bulk's structure throughout"], "other_endings": [], "bonding": "shortest distance across 3.17 Å (S–S, the film's atom first); contacts within 1.17 times their covalent radii and 0.7 Å of both atoms' shortest: none", "magnetism": ["bulk CoS₂ is ferromagnetic, with 1.0 µB on Co and 1.0 µB for each formula unit, which came lowest from 6 collinear starts in VASP's r²SCAN before it was relaxed, by 59 meV for each magnetic atom; longer and non-collinear orders weren't tried, and the real crystal's may differ", "in our DFT code's spheres, which differ from VASP's, its magnetic atoms nearest the interface have 1.0 µB on Co, against 1.0 µB on Co at the bare face; inside the slab they have 1.0 µB on Co", "with spins started as in the bulk, the joined cell has 30.0 µB, and its parts 30.0"], "moments_of_the_structures_atoms_bohr_magnetons": [0.0, -0.0, 0.0, 0.0, -0.0, -0.0, 0.0, 0.0, -0.0, -0.0, 0.0, -0.0, 0.0, 0.0, -0.0, 0.0, 0.0, 0.0, -0.0, 0.0, 0.0, 0.0, 0.0, 0.0, 0.0, 0.0, 0.0, -0.0, 0.0, 0.0, 0.0, 0.0, 0.0, -0.0, -0.0, 0.01, -0.0, -0.0, -0.0, 0.01, 0.0, -0.0, -0.0, 0.0, -0.0, -0.0, 0.0, 0.0, -0.0, -0.0, 0.0, -0.0, 0.0, 0.0, -0.0, 0.0, 0.0, 0.0, -0.0, 0.0, 0.0, 0.0, 0.0, 0.0, 0.0, 0.0, 0.0, 0.0, 0.0, 0.0, 0.0, 0.0, 0.0, 0.0, 0.0, 0.01, -0.0, -0.0, -0.0, 0.01, -0.04, -0.04, 1.04, 1.04, -0.02, -0.02, 0.01, 0.01, 0.97, 0.96, -0.01, -0.0, -0.0, -0.0, 0.99, 1.0, 0.0, 0.0, -0.01, -0.01, 0.99, 0.99, 0.01, 0.01, -0.02, -0.02, 0.99, 0.98, -0.03, -0.03, -0.04, -0.04, 1.04, 1.04, -0.02, -0.02, 0.01, 0.01, 0.97, 0.96, -0.01, -0.01, -0.0, -0.0, 1.0, 1.0, 0.0, 0.0, -0.01, -0.01, 0.99, 0.98, 0.01, 0.01, -0.02, -0.02, 0.96, 0.98, -0.03, -0.02, -0.04, -0.04, 1.04, 1.04, -0.02, -0.02, 0.01, 0.01, 0.97, 0.96, -0.01, -0.0, -0.0, -0.0, 0.99, 1.0, 0.0, -0.0, -0.01, -0.01, 0.96, 0.97, 0.01, 0.01, -0.02, -0.01, 1.0, 0.99, -0.03, -0.03], "structure": {"cell_A": [[-7.678, 0.0, 0.0], [-3.839, -11.22, 0.0], [0.0, 0.0, 50.4]], "symbols": "S Sb S S Sb Sb S S Sb S S Sb S S Sb Sb S S Sb S S Sb S S Sb Sb S S Sb S S Sb S S Sb Sb S S Sb S S Sb S S Sb Sb S S Sb S S Sb S S Sb Sb S S Sb S S Sb S S Sb Sb S S Sb S S Sb S S Sb Sb S S Sb S S S Co Co S S S S Co Co S S S S Co Co S S S S Co Co S S S S Co Co S S S S Co Co S S S S Co Co S S S S Co Co S S S S Co Co S S S S Co Co S S S S Co Co S S S S Co Co S S S S Co Co S S S S Co Co S S S S Co Co S S", "substrate_atoms": 80, "positions_from_the_learned_potential_A": [[-6.73, -9.14, 6.75], [-4.81, -10.79, 7.44], [-4.81, -6.27, 7.49], [-6.72, -1.45, 8.56], [-6.73, -7.39, 8.68], [-4.8, -3.62, 9.43], [-4.8, -9.91, 9.71], [-6.72, -4.97, 10.46], [-6.73, -0.42, 10.8], [-4.8, -2.2, 11.48], [-6.72, -7.75, 12.48], [-4.8, -6.0, 13.13], [-4.8, -10.54, 13.4], [-6.72, -4.24, 14.25], [-6.72, -9.27, 14.5], [-4.8, -1.95, 15.15], [-4.8, -6.98, 15.4], [-6.72, -0.68, 16.24], [-6.72, -5.22, 16.52], [-4.8, -3.47, 17.17], [-6.72, -9.08, 18.2], [-4.8, -10.83, 18.85], [-4.8, -6.29, 19.12], [-6.72, -1.37, 19.97], [-6.72, -7.56, 20.22], [-4.8, -3.66, 20.87], [-4.8, -9.85, 21.12], [-6.72, -4.93, 21.97], [-6.72, -0.39, 22.24], [-4.8, -2.14, 22.89], [-6.71, -7.8, 23.9], [-4.79, -6.01, 24.54], [-4.8, -10.57, 24.92], [-6.71, -4.27, 25.6], [-6.71, -9.22, 25.96], [-4.79, -1.76, 26.67], [-4.78, -7.04, 26.79], [-6.71, -0.61, 27.83], [-6.73, -5.2, 27.86], [-4.82, -3.56, 28.6], [-10.57, -9.14, 6.75], [-8.65, -10.79, 7.44], [-8.65, -6.27, 7.49], [-2.88, -1.45, 8.56], [-2.89, -7.39, 8.68], [-8.64, -3.62, 9.43], [-8.64, -9.91, 9.71], [-2.88, -4.97, 10.46], [-2.89, -0.42, 10.8], [-0.97, -2.2, 11.48], [-2.88, -7.75, 12.48], [-8.64, -6.0, 13.13], [-8.64, -10.54, 13.4], [-2.88, -4.24, 14.25], [-10.56, -9.27, 14.5], [-0.96, -1.95, 15.15], [-8.64, -6.98, 15.4], [-2.88, -0.68, 16.24], [-2.88, -5.22, 16.52], [-8.64, -3.47, 17.17], [-10.56, -9.08, 18.2], [-8.64, -10.83, 18.85], [-8.64, -6.29, 19.12], [-2.88, -1.37, 19.97], [-2.88, -7.56, 20.22], [-8.64, -3.66, 20.87], [-8.64, -9.85, 21.12], [-2.88, -4.93, 21.97], [-2.88, -0.39, 22.24], [-0.96, -2.14, 22.89], [-2.87, -7.8, 23.88], [-8.63, -6.0, 24.54], [-8.62, -10.58, 24.93], [-2.88, -4.25, 25.61], [-10.55, -9.22, 25.95], [-0.96, -1.78, 26.69], [-8.65, -7.05, 26.78], [-2.88, -0.65, 27.88], [-2.88, -5.2, 27.87], [-8.61, -3.53, 28.63], [-2.47, -6.85, 43.65], [-9.3, -9.77, 43.65], [-4.39, -7.9, 43.03], [-8.23, -7.9, 43.03], [-6.31, -8.95, 42.41], [-7.15, -6.03, 42.41], [-9.07, -7.9, 40.82], [-8.23, -10.82, 40.82], [-6.31, -6.03, 40.2], [-6.31, -9.77, 40.2], [-7.38, -7.9, 39.58], [-8.23, -4.98, 39.58], [-2.47, -6.85, 37.99], [-9.3, -9.77, 37.99], [-4.39, -7.9, 37.37], [-8.23, -7.9, 37.37], [-6.31, -8.95, 36.75], [-7.15, -6.03, 36.75], [-9.07, -7.9, 35.16], [-8.23, -10.82, 35.16], [-6.31, -6.03, 34.53], [-6.31, -9.77, 34.53], [-7.38, -7.9, 33.91], [-8.23, -4.98, 33.91], [-2.47, -6.85, 32.32], [-9.3, -9.77, 32.32], [-4.39, -7.9, 31.7], [-8.23, -7.9, 31.7], [-6.31, -8.95, 31.08], [-7.15, -6.03, 31.08], [-6.31, -10.59, 43.65], [-1.63, -2.29, 43.65], [-4.39, -0.42, 43.03], [-0.55, -0.42, 43.03], [-6.31, -1.47, 42.41], [-10.99, -9.77, 42.41], [-1.39, -0.42, 40.82], [-8.23, -3.34, 40.82], [-10.15, -9.77, 40.2], [-6.31, -2.29, 40.2], [-7.38, -0.42, 39.58], [-4.39, -8.72, 39.58], [-6.31, -10.59, 37.99], [-1.63, -2.29, 37.99], [-4.39, -0.42, 37.37], [-0.55, -0.42, 37.37], [-6.31, -1.47, 36.75], [-10.99, -9.77, 36.75], [-1.39, -0.42, 35.16], [-8.23, -3.34, 35.16], [-10.15, -9.77, 34.53], [-6.31, -2.29, 34.53], [-7.38, -0.42, 33.91], [-4.39, -8.72, 33.91], [-6.31, -10.59, 32.32], [-1.63, -2.29, 32.32], [-4.39, -0.42, 31.7], [-0.55, -0.42, 31.7], [-6.31, -1.47, 31.08], [-10.99, -9.77, 31.08], [-6.31, -3.11, 43.65], [-5.46, -6.03, 43.65], [-8.23, -4.16, 43.03], [-4.39, -4.16, 43.03], [-2.47, -5.21, 42.41], [-3.31, -2.29, 42.41], [-5.23, -4.16, 40.82], [-4.39, -7.08, 40.82], [-2.47, -2.29, 40.2], [-2.47, -6.03, 40.2], [-3.55, -4.16, 39.58], [-4.39, -1.24, 39.58], [-6.31, -3.11, 37.99], [-5.46, -6.03, 37.99], [-8.23, -4.16, 37.37], [-4.39, -4.16, 37.37], [-2.47, -5.21, 36.75], [-3.31, -2.29, 36.75], [-5.23, -4.16, 35.16], [-4.39, -7.08, 35.16], [-2.47, -2.29, 34.53], [-2.47, -6.03, 34.53], [-3.55, -4.16, 33.91], [-4.39, -1.24, 33.91], [-6.31, -3.11, 32.32], [-5.46, -6.03, 32.32], [-8.23, -4.16, 31.7], [-4.39, -4.16, 31.7], [-2.47, -5.21, 31.08], [-3.31, -2.29, 31.08]], "relaxed_positions_A": [[-6.73, -9.14, 6.75], [-4.81, -10.79, 7.44], [-4.81, -6.27, 7.49], [-6.72, -1.45, 8.56], [-6.73, -7.39, 8.68], [-4.8, -3.62, 9.43], [-4.8, -9.91, 9.71], [-6.72, -4.97, 10.46], [-6.73, -0.42, 10.8], [-4.8, -2.2, 11.48], [-6.72, -7.75, 12.48], [-4.8, -6.0, 13.13], [-4.8, -10.54, 13.4], [-6.72, -4.24, 14.25], [-6.72, -9.27, 14.5], [-4.8, -1.95, 15.15], [-4.8, -6.98, 15.4], [-6.72, -0.68, 16.24], [-6.72, -5.22, 16.52], [-4.8, -3.47, 17.17], [-6.72, -9.08, 18.2], [-4.8, -10.83, 18.85], [-4.8, -6.29, 19.12], [-6.72, -1.37, 19.97], [-6.72, -7.56, 20.22], [-4.8, -3.66, 20.87], [-4.8, -9.85, 21.12], [-6.72, -4.93, 21.97], [-6.72, -0.39, 22.24], [-4.8, -2.14, 22.89], [-6.72, -7.81, 23.9], [-4.79, -6.03, 24.53], [-4.81, -10.59, 24.9], [-6.73, -4.27, 25.6], [-6.71, -9.24, 25.95], [-4.79, -1.77, 26.67], [-4.79, -7.04, 26.78], [-6.72, -0.61, 27.8], [-6.72, -5.2, 27.87], [-4.83, -3.56, 28.61], [-10.57, -9.14, 6.75], [-8.65, -10.79, 7.44], [-8.65, -6.27, 7.49], [-2.88, -1.45, 8.56], [-2.89, -7.39, 8.68], [-8.64, -3.62, 9.43], [-8.64, -9.91, 9.71], [-2.88, -4.97, 10.46], [-2.89, -0.42, 10.8], [-0.97, -2.2, 11.48], [-2.88, -7.75, 12.48], [-8.64, -6.0, 13.13], [-8.64, -10.54, 13.4], [-2.88, -4.24, 14.25], [-10.56, -9.27, 14.5], [-0.96, -1.95, 15.15], [-8.64, -6.98, 15.4], [-2.88, -0.68, 16.24], [-2.88, -5.22, 16.52], [-8.64, -3.47, 17.17], [-10.56, -9.08, 18.2], [-8.64, -10.83, 18.85], [-8.64, -6.29, 19.12], [-2.88, -1.37, 19.97], [-2.88, -7.56, 20.22], [-8.64, -3.66, 20.87], [-8.64, -9.85, 21.12], [-2.88, -4.93, 21.97], [-2.88, -0.39, 22.24], [-0.96, -2.14, 22.89], [-2.88, -7.81, 23.88], [-8.63, -6.0, 24.53], [-8.63, -10.58, 24.9], [-2.87, -4.26, 25.62], [-10.56, -9.24, 25.94], [-0.97, -1.8, 26.69], [-8.65, -7.05, 26.76], [-2.89, -0.63, 27.86], [-2.88, -5.2, 27.89], [-8.61, -3.51, 28.64], [-2.48, -6.83, 43.67], [-9.31, -9.75, 43.67], [-4.4, -7.88, 43.05], [-8.24, -7.88, 43.05], [-6.32, -8.93, 42.43], [-7.16, -6.01, 42.43], [-9.08, -7.88, 40.84], [-8.24, -10.8, 40.84], [-6.32, -6.01, 40.22], [-6.32, -9.75, 40.22], [-7.39, -7.88, 39.6], [-8.24, -4.96, 39.6], [-2.48, -6.83, 38.01], [-9.31, -9.75, 38.01], [-4.4, -7.88, 37.39], [-8.24, -7.88, 37.39], [-6.32, -8.93, 36.77], [-7.16, -6.01, 36.77], [-9.09, -7.89, 35.16], [-8.23, -10.78, 35.16], [-6.3, -6.02, 34.55], [-6.31, -9.77, 34.54], [-7.35, -7.9, 33.95], [-8.22, -5.01, 33.96], [-2.46, -6.91, 32.24], [-9.27, -9.79, 32.2], [-4.39, -7.95, 31.79], [-8.18, -7.9, 31.8], [-6.33, -8.88, 31.03], [-7.22, -6.01, 31.07], [-6.32, -10.57, 43.67], [-1.64, -2.27, 43.67], [-4.4, -0.4, 43.05], [-0.56, -0.4, 43.05], [-6.32, -1.45, 42.43], [-11.0, -9.75, 42.43], [-1.4, -0.4, 40.84], [-8.24, -3.32, 40.84], [-10.16, -9.75, 40.22], [-6.32, -2.27, 40.22], [-7.39, -0.4, 39.6], [-4.4, -8.7, 39.6], [-6.32, -10.57, 38.01], [-1.64, -2.27, 38.01], [-4.4, -0.4, 37.39], [-0.56, -0.4, 37.39], [-6.32, -1.45, 36.77], [-11.0, -9.75, 36.77], [-1.41, -0.41, 35.16], [-8.23, -3.3, 35.17], [-10.14, -9.76, 34.55], [-6.3, -2.29, 34.55], [-7.35, -0.42, 33.95], [-4.39, -8.75, 33.95], [-6.29, -10.63, 32.2], [-1.58, -2.29, 32.26], [-4.39, -0.47, 31.79], [-0.49, -0.41, 31.79], [-6.32, -1.41, 31.06], [-11.04, -9.75, 31.03], [-6.32, -3.09, 43.67], [-5.47, -6.01, 43.67], [-8.24, -4.14, 43.05], [-4.4, -4.14, 43.05], [-2.48, -5.19, 42.43], [-3.32, -2.27, 42.43], [-5.24, -4.14, 40.84], [-4.4, -7.06, 40.84], [-2.48, -2.27, 40.22], [-2.48, -6.01, 40.22], [-3.56, -4.14, 39.6], [-4.4, -1.22, 39.6], [-6.32, -3.09, 38.01], [-5.47, -6.01, 38.01], [-8.24, -4.14, 37.39], [-4.4, -4.14, 37.39], [-2.48, -5.19, 36.77], [-3.32, -2.27, 36.77], [-5.25, -4.15, 35.16], [-4.39, -7.04, 35.16], [-2.45, -2.28, 34.55], [-2.47, -6.04, 34.55], [-3.52, -4.16, 33.96], [-4.38, -1.27, 33.95], [-6.29, -3.14, 32.23], [-5.42, -6.04, 32.21], [-8.23, -4.19, 31.79], [-4.33, -4.14, 31.79], [-2.48, -5.15, 31.1], [-3.33, -2.26, 31.08]], "largest_force_eV_per_A": 0.071}, "run_times": ["structure search with the learned potential PET-MAD and D3 (170 atoms): 273 s on 16 vCPUs (Intel Xeon).", "r²SCAN+rVV10 potentials and edges of a bulk crystal in our DFT code (20 atoms): 6 s on 16 vCPUs (AMD EPYC).", "HSE06 band edges of a bulk crystal in our DFT code (20 atoms): 18 s on 16 vCPUs (AMD EPYC).", "r²SCAN+rVV10 relaxation of a slab in our DFT code, 3 runs (80 to 170 atoms): 99 to 1,174 s each on 16 vCPUs (AMD EPYC, Intel Xeon).", "r²SCAN+rVV10 single point of a slab in our DFT code (170 atoms): 427 s on 60 vCPUs (Intel Xeon).", "r²SCAN+rVV10 single point of a slab in our DFT code, 2 runs (80 to 90 atoms): 230 to 243 s each on 16 vCPUs (Intel Xeon)."]}